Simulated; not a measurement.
{"subject": "Segregation of C to the Σ7 (21-30)[0001] symmetric tilt boundary of Ru (hcp)", "series": ["Guests at the Σ7 (21-30)[0001] symmetric tilt boundary of Ru (hcp), in which the guest changes", "C at the grain boundaries of Ru (hcp), in which the boundary changes", "C at the Σ7 (21-30)[0001] symmetric tilt boundary of hcp metals, in which the host changes"], "method": "Plane-wave PAW r²SCAN, at a cutoff of 450 eV, with no spin–orbit coupling, zero-point energy or entropy. The periodic cell has 108 sites and one guest for every 0.61 nm² of the boundary, 8.3 Å from its images. Its size is fixed, and its second boundary, whose atoms are held, is 12.2 Å away. The learned potential PET-MAD proposed forms at the boundary from 172 starts. r²SCAN relaxed 19 of those forms, mostly the likeliest to be lowest. The perfect crystal, in a cell of 96 sites, was searched likewise. The starts had the guest both on sites and in holes, and an atom that it replaces goes to the perfect crystal. A guest beside a vacancy wasn't tried, and a large one may lie lower there. Relaxations ran to 0.015 eV/Å, looser than the program's default, on 6 k-points with a Gaussian smearing of 0.25 eV. Each energy is a single point on 39 k-points, at a smearing of 0.15 eV, with a search for lower electronic states, extrapolated to no smearing. In those the program solves a few k-points and interpolates to the rest, which isn't its default, and the search's trials take a coarser mesh. The other cells' meshes are about as dense. The other methods are such single points on r²SCAN's lowest structures, scaled to their own volume of Ru: PBEsol (390 eV, lengths × 0.9954) and RPBE (390 eV, lengths × 1.0116). Neighbours are an element's atoms up to 1.25 times as far as its nearest. A segregation energy is a form's energy less that of the guest's lowest form in the perfect crystal, so a negative one means that the boundary binds it. Whether the guest would dissolve or precipitate isn't tested.", "known_errors": "In our tests on 14 cases in metals, twice the area moved the lowest segregation energy by 0.04 eV on average (6% of the mean size, and at most 0.20 eV), and the change in the work of separation by 0.05 eV on average (5% of the mean size, and at most 0.39 eV). Harder searches on other potentials found a form over 0.05 eV lower, in the bulk or at the boundary, in none of 40 random cases, and on the faces in 1 of 40.", "lab_check": "This sort missed its lab check, of segregation energies in metals. Differences between guests' enthalpies in one metal were off by 0.43 eV, or 139% of their measured size. The median of three of our higher-energy boundaries stood for a polycrystal. Ours is the lowest site's energy at 0 K, while a measurement is made hot, and averages over many sites.", "clean_boundary": {"method": "r²SCAN", "crystal": "hcp", "sigma": 7, "disorientation_deg": 21.79, "energy_J_m2": 1.841, "excess_volume_A": 0.29, "work_of_separation_J_m2": 5.22, "roomiest_hole_radius_A": 2.02, "roomiest_hole_radius_in_the_bulk_A": 1.89, "repeat_in_coincidence_cells": 1, "found_by": "A search of 1,330 trials on interatomic potentials, ranked by the learned PET-MAD, varied the grains' slide, the boundary's number of atoms and its repeat, at the crystal's composition. r²SCAN relaxed the lowest candidates, and this is the lowest of those that ended soundly, or the simplest that ties with it."}, "in_the_perfect_crystal": [{"form": "interstitial", "r²SCAN": {"nearest_site_of_the_clean_cell_A": 1.89, "guest_to_neighbours_A": {"Ru": [2.0, 2.0, 2.0, 2.0, 2.0, 2.0]}, "guest_Voronoi_volume_A3": 8.0, "largest_move_of_the_host_A": 0.11, "guest_Bader_charge_e": -0.9}}, {"form": "off its site, with one Ru site left empty 1.6 Å away", "r²SCAN": {"site_without_the_guest": {"neighbours": "12 Ru at a mean 2.67 Å", "Voronoi_volume_A3": 13.5}, "guest_off_that_site_A": 1.59, "guest_to_neighbours_A": {"Ru": [1.97, 1.97, 1.98, 1.98, 2.2]}, "guest_Voronoi_volume_A3": 11.5, "largest_move_of_the_host_A": 0.08, "guest_Bader_charge_e": -0.76, "above_the_lowest_eV": 1.9}}], "at_the_boundary": [{"form": "interstitial, 0.6 Å from the plane", "such_places_per_nm2": 6.56, "r²SCAN": {"nearest_site_of_the_clean_cell_A": 1.69, "guest_to_neighbours_A": {"Ru": [1.98, 1.99, 2.0, 2.1, 2.13]}, "guest_Voronoi_volume_A3": 10.0, "largest_move_of_the_host_A": 0.5, "guest_Bader_charge_e": -0.79, "segregation_energy_eV": -1.3}}, {"form": "interstitial, 0.9 Å from the plane", "such_places_per_nm2": 6.56, "r²SCAN": {"nearest_site_of_the_clean_cell_A": 1.97, "guest_to_neighbours_A": {"Ru": [1.97, 2.05, 2.08, 2.12, 2.13]}, "guest_Voronoi_volume_A3": 9.7, "largest_move_of_the_host_A": 0.16, "guest_Bader_charge_e": -0.79, "segregation_energy_eV": -1.22}}, {"form": "interstitial, 2.1 Å from the plane", "such_places_per_nm2": 6.56, "r²SCAN": {"nearest_site_of_the_clean_cell_A": 1.28, "guest_to_neighbours_A": {"Ru": [1.94, 2.02, 2.1, 2.12, 2.14]}, "guest_Voronoi_volume_A3": 9.7, "largest_move_of_the_host_A": 0.7, "guest_Bader_charge_e": -0.77, "segregation_energy_eV": -1.21}}, {"form": "interstitial, 2.0 Å from the plane", "such_places_per_nm2": 3.28, "r²SCAN": {"nearest_site_of_the_clean_cell_A": 1.12, "guest_to_neighbours_A": {"Ru": [1.88, 1.94, 2.05, 2.2, 2.2]}, "guest_Voronoi_volume_A3": 10.1, "largest_move_of_the_host_A": 0.8, "guest_Bader_charge_e": -0.79, "segregation_energy_eV": -1.15}}, {"form": "interstitial, 0.8 Å from the plane", "such_places_per_nm2": 3.28, "r²SCAN": {"nearest_site_of_the_clean_cell_A": 1.83, "guest_to_neighbours_A": {"Ru": [1.88, 1.93, 2.06, 2.22, 2.22]}, "guest_Voronoi_volume_A3": 10.0, "largest_move_of_the_host_A": 0.13, "guest_Bader_charge_e": -0.8, "segregation_energy_eV": -1.15}}, {"form": "interstitial, 0.6 Å from the plane", "such_places_per_nm2": 6.56, "r²SCAN": {"nearest_site_of_the_clean_cell_A": 1.82, "guest_to_neighbours_A": {"Ru": [1.94, 2.0, 2.05, 2.12, 2.17, 2.25]}, "guest_Voronoi_volume_A3": 9.6, "largest_move_of_the_host_A": 0.16, "guest_Bader_charge_e": -0.86, "segregation_energy_eV": -1.11}}, {"form": "interstitial, 2.2 Å from the plane", "such_places_per_nm2": 6.56, "r²SCAN": {"nearest_site_of_the_clean_cell_A": 1.8, "guest_to_neighbours_A": {"Ru": [1.96, 2.0, 2.0, 2.03, 2.05, 2.15]}, "guest_Voronoi_volume_A3": 8.5, "largest_move_of_the_host_A": 0.24, "guest_Bader_charge_e": -0.9, "segregation_energy_eV": -0.66}}, {"form": "interstitial, 3.4 Å from the plane", "such_places_per_nm2": 6.56, "r²SCAN": {"nearest_site_of_the_clean_cell_A": 1.72, "guest_to_neighbours_A": {"Ru": [1.97, 2.0, 2.01, 2.02, 2.04, 2.14]}, "guest_Voronoi_volume_A3": 8.4, "largest_move_of_the_host_A": 0.87, "guest_Bader_charge_e": -0.9, "segregation_energy_eV": -0.59}}, {"form": "in place of Ru, 0.4 Å from the plane", "such_places_per_nm2": 3.28, "r²SCAN": {"site_without_the_guest": {"neighbours": "9 Ru at a mean 2.61 Å", "Voronoi_volume_A3": 14.0}, "guest_off_that_site_A": 1.2, "guest_to_neighbours_A": {"Ru": [2.0, 2.08, 2.11, 2.17, 2.2]}, "guest_Voronoi_volume_A3": 11.7, "largest_move_of_the_host_A": 0.32, "guest_Bader_charge_e": -0.78, "segregation_energy_eV": -0.53}}, {"form": "in place of Ru, 1.6 Å from the plane (the tightest site)", "such_places_per_nm2": 3.28, "r²SCAN": {"site_without_the_guest": {"neighbours": "11 Ru at a mean 2.64 Å", "Voronoi_volume_A3": 13.3}, "guest_off_that_site_A": 1.2, "guest_to_neighbours_A": {"Ru": [2.01, 2.07, 2.12, 2.16, 2.18]}, "guest_Voronoi_volume_A3": 11.7, "largest_move_of_the_host_A": 0.79, "guest_Bader_charge_e": -0.78, "segregation_energy_eV": -0.43}}, {"form": "interstitial, 2.1 Å from the plane", "such_places_per_nm2": 3.28, "r²SCAN": {"nearest_site_of_the_clean_cell_A": 1.22, "guest_to_neighbours_A": {"Ru": [1.9, 1.99, 2.0, 2.18, 2.19, 2.28]}, "guest_Voronoi_volume_A3": 9.3, "largest_move_of_the_host_A": 0.7, "guest_Bader_charge_e": -0.83, "segregation_energy_eV": -0.31}}, {"form": "interstitial, 3.6 Å from the plane", "such_places_per_nm2": 6.56, "r²SCAN": {"nearest_site_of_the_clean_cell_A": 1.17, "guest_to_neighbours_A": {"Ru": [1.92, 2.0, 2.07, 2.1, 2.11]}, "guest_Voronoi_volume_A3": 9.5, "largest_move_of_the_host_A": 0.87, "guest_Bader_charge_e": -0.77, "segregation_energy_eV": -0.21}}, {"form": "interstitial, 0.8 Å from the plane", "such_places_per_nm2": 6.56, "r²SCAN": {"nearest_site_of_the_clean_cell_A": 1.79, "guest_to_neighbours_A": {"Ru": [1.94, 1.94, 1.99, 2.03, 2.05, 2.21]}, "guest_Voronoi_volume_A3": 8.4, "largest_move_of_the_host_A": 0.23, "guest_Bader_charge_e": -0.88, "segregation_energy_eV": -0.12}}, {"form": "interstitial, 0.5 Å from the plane", "such_places_per_nm2": 6.56, "r²SCAN": {"nearest_site_of_the_clean_cell_A": 1.49, "guest_to_neighbours_A": {"Ru": [1.92, 1.93, 2.03, 2.06, 2.07]}, "guest_Voronoi_volume_A3": 8.9, "largest_move_of_the_host_A": 0.48, "guest_Bader_charge_e": -0.82, "segregation_energy_eV": -0.05}}, {"form": "interstitial, 3.4 Å from the plane", "such_places_per_nm2": 3.28, "r²SCAN": {"nearest_site_of_the_clean_cell_A": 1.22, "guest_to_neighbours_A": {"Ru": [1.86, 1.95, 1.97, 2.15, 2.16]}, "guest_Voronoi_volume_A3": 9.4, "largest_move_of_the_host_A": 0.9, "guest_Bader_charge_e": -0.78, "segregation_energy_eV": -0.04}}, {"form": "in place of Ru, 0.2 Å from the plane", "such_places_per_nm2": 3.28, "r²SCAN": {"site_without_the_guest": {"neighbours": "9 Ru at a mean 2.69 Å", "Voronoi_volume_A3": 15.2}, "guest_off_that_site_A": 1.43, "guest_to_neighbours_A": {"Ru": [1.94, 2.05, 2.06, 2.11, 2.22]}, "guest_Voronoi_volume_A3": 10.7, "largest_move_of_the_host_A": 1.11, "guest_Bader_charge_e": -0.76, "segregation_energy_eV": -0.04}}, {"form": "interstitial, 3.3 Å from the plane", "such_places_per_nm2": 6.56, "r²SCAN": {"nearest_site_of_the_clean_cell_A": 1.84, "guest_to_neighbours_A": {"Ru": [1.97, 1.98, 1.99, 2.0, 2.0, 2.1]}, "guest_Voronoi_volume_A3": 8.1, "largest_move_of_the_host_A": 0.16, "guest_Bader_charge_e": -0.88, "segregation_energy_eV": 0.07}}, {"form": "interstitial, 1.8 Å from the plane", "such_places_per_nm2": 6.56, "r²SCAN": {"nearest_site_of_the_clean_cell_A": 1.77, "guest_to_neighbours_A": {"Ru": [1.96, 1.99, 2.0, 2.02, 2.06, 2.06]}, "guest_Voronoi_volume_A3": 8.2, "largest_move_of_the_host_A": 0.22, "guest_Bader_charge_e": -0.88, "segregation_energy_eV": 0.08}}], "lowest_form": {"segregation_energy_eV": {"r²SCAN": -1.3, "PBEsol": -1.3, "RPBE": -1.13}, "agreement": "The methods agree on the sign. In r²SCAN, PBEsol and RPBE the boundary binds the guest. They span 0.17 eV, or 13% of the largest."}, "cohesion": {"method": "The cell is parted at the weakest cut that was found for the clean boundary (others may be as weak) by 13 Å of vacuum, with a dipole correction, and relaxed. The change in the work of separation is the guest's energy on the faces less that in its lowest form at the boundary (Rice and Wang's measure), so a positive one strengthens it and a negative one embrittles it. This is ideal brittle parting, with no plasticity, and it matters only as far as the guest gathers there. r²SCAN relaxed 12 of the potential's forms on the faces. Places that would also send a loosely bound Ru atom of the face to the perfect crystal aren't counted.", "lab_check": "This sort passed its lab check, of the sign of a guest's effect on cohesion in metals. Most of those measurements are loose, and the size of the change is unchecked.", "doubts": ["Some of these results are doubtful; see the notes after them."], "with_the_guest_in_its_lowest_form_on_or_just_under_either_face": {"form": "added, in the outermost plane of a face", "r²SCAN": {"guest_to_neighbours_A": {"Ru": [1.96, 1.98, 2.05, 2.09]}, "largest_move_of_the_host_A": 0.2, "guest_Bader_charge_e": -0.75, "change_in_work_function_eV": 0.16, "segregation_energy_eV": -1.64}, "change_in_work_of_separation_eV_per_guest": {"r²SCAN": -0.34, "PBEsol": -0.36, "RPBE": -0.42}, "at_this_coverage": {"r²SCAN": {"J_m2": -0.09, "percent_of_the_clean_work": -1.7}}, "agreement": "The methods agree on the sign. In r²SCAN, PBEsol and RPBE it lowers the work of separation of the boundary. They span 0.08 eV, or 19% of the largest."}, "with_the_guest_left_where_that_cut_finds_it": {"form": "added, 0.5 Å beneath the outermost plane of a face, though open to the vacuum", "r²SCAN": {"guest_to_neighbours_A": {"Ru": [1.9, 1.94, 2.07, 2.18]}, "largest_move_of_the_host_A": 0.41, "guest_Bader_charge_e": -0.76, "change_in_work_function_eV": 0.04, "segregation_energy_eV": -1.3}, "change_in_work_of_separation_eV_per_guest": {"r²SCAN": 0.0, "PBEsol": -0.02, "RPBE": -0.04}, "at_this_coverage": {"r²SCAN": {"J_m2": 0.0, "percent_of_the_clean_work": 0.0}}, "agreement": "In r²SCAN, PBEsol and RPBE the value is within 0.05 eV of zero."}, "notes_on_the_results": {"doubts": ["In r²SCAN, PBEsol and RPBE, on the faces, the cell without the guest is magnetic, which may be an artefact."]}}, "structure": {"about": "The lowest form at the boundary, relaxed in r²SCAN, in Å, from the guest outwards. The boundary is normal to z.", "cell": [[4.262, 7.154, 0.0], [-4.262, 7.154, 0.0], [0.0, 0.0, 24.483]], "atoms": "C 0.00 0.00 0.00; Ru -1.98 0.01 0.00; Ru 0.51 0.84 -1.73; Ru 0.52 0.91 1.71; Ru 0.55 -1.64 1.19; Ru 0.50 -1.65 -1.25; Ru 2.70 -0.06 0.32; Ru 0.49 2.95 -0.03; Ru -1.66 -2.63 -0.03; Ru -1.67 2.34 -1.50; Ru -1.66 2.40 1.46; Ru -1.64 0.35 3.27; Ru -1.66 0.29 -3.31; Ru 2.63 -2.63 -0.05; Ru -1.64 -2.21 2.54; Ru 2.62 2.32 -1.47; Ru -1.66 -2.28 -2.59; Ru 2.63 2.41 1.46; Ru 0.49 -1.16 3.69; Ru 0.47 -1.23 -3.76; Ru 2.62 0.35 3.22; Ru 0.49 -4.20 -0.03; Ru 2.61 0.28 -3.33; Ru 2.62 -2.22 2.55; Ru 2.61 -2.28 -2.62; Ru 0.49 3.34 -2.74; Ru 0.49 3.40 2.70; Ru 0.49 -3.76 2.72; Ru 0.50 1.37 4.46; Ru 0.48 1.31 -4.52; Ru 0.47 -3.82 -2.75; Ru -1.64 2.90 4.17; Ru -1.65 2.84 -4.21; Ru -1.64 -1.68 5.14; Ru 0.46 5.52 1.17; Ru 0.47 5.54 -1.23; Ru -1.65 -1.76 -5.19; Ru 2.62 -1.67 5.13; Ru 2.61 -1.76 -5.19; Ru -1.64 -4.25 4.17; Ru -1.64 0.85 5.90; Ru -1.65 0.78 -5.96; Ru -1.65 -4.32 -4.21; Ru 0.49 -3.21 5.38; Ru 0.48 -3.29 -5.43; Ru 0.49 -0.67 6.32; Ru 0.48 -0.74 -6.36; Ru 0.48 -6.24 1.73; Ru 2.62 0.85 5.91; Ru 2.61 0.78 -5.96; Ru 0.45 -6.31 -1.74; Ru 0.48 3.87 -5.43; Ru 0.49 3.95 5.38; Ru 0.49 5.92 -3.75; Ru 0.49 5.99 3.68; Ru 0.49 -5.79 4.44; Ru 0.49 1.88 7.06; Ru 0.48 1.79 -7.14; Ru -3.78 -0.67 6.32; Ru 0.48 -5.85 -4.49; Ru -3.78 -0.74 -6.35; Ru -1.64 3.41 6.84; Ru -1.65 3.33 -6.89; Ru -1.64 -3.74 6.84; Ru -1.65 -3.82 -6.89; Ru -1.64 -1.19 7.79; Ru -1.65 -1.26 -7.84; Ru 2.62 -1.19 7.79; Ru 2.61 -1.26 -7.84; Ru 0.49 -2.72 8.07; Ru 0.48 -2.80 -8.10; Ru -1.64 1.37 8.49; Ru 0.49 -5.28 7.06; Ru -1.65 1.27 -8.58; Ru 0.48 -5.36 -7.13; Ru 0.49 -0.15 8.94; Ru 2.62 1.37 8.49; Ru 0.48 -0.25 -9.04; Ru 2.61 1.27 -8.58; Ru 0.48 4.36 -8.10; Ru 0.49 4.43 8.07; Ru -3.78 -0.15 8.94; Ru -3.78 -0.25 -9.04; Ru 0.49 2.38 9.65; Ru 0.48 2.30 -9.74; Ru -1.65 -3.20 9.55; Ru -1.65 -3.31 -9.57; Ru -1.65 3.84 -9.57; Ru -1.64 3.95 9.55; Ru -1.65 -0.80 -10.53; Ru -1.65 -0.65 10.56; Ru 0.49 -4.77 9.65; Ru 2.62 -0.80 -10.53; Ru 0.48 -4.86 -9.74; Ru 2.62 -0.65 10.56; Ru 0.49 -2.11 10.82; Ru 0.48 -2.28 -10.80; Ru -1.65 1.71 11.01; Ru -1.65 1.74 -11.09; Ru 2.62 1.71 11.01; Ru 2.62 1.74 -11.09; Ru 0.48 4.87 -10.80; Ru 0.49 0.18 -11.87; Ru 0.49 5.04 10.82; Ru -3.78 0.18 -11.87; Ru 0.48 2.76 12.18; Ru -1.65 -2.79 12.22; Ru 0.49 -4.39 12.18; Ru -1.65 4.36 12.22"}, "run_times": ["relaxations with the learned potential PET-MAD, which propose the guest's sites, 3 runs (96 to 108 atoms): 130 to 410 s each on 16 vCPUs (AMD EPYC).", "r²SCAN relaxation, 33 runs (96 to 109 atoms): 79 to 886 s each on 8 vCPUs (AMD EPYC, Intel Xeon).", "r²SCAN single point, with a search for lower electronic states, in the DFT code, 3 runs (96 to 97 atoms): 659 to 758 s each on 8 vCPUs (AMD EPYC).", "PBEsol stresses of the perfect crystal, for its lattice, in the DFT code (2 atoms): 13 s on 16 vCPUs (AMD EPYC).", "PBEsol single point, with a search for lower electronic states, in the DFT code, 4 runs (96 to 109 atoms): 377 to 721 s each on 8 vCPUs (AMD EPYC).", "RPBE stresses of the perfect crystal, for its lattice, in the DFT code (2 atoms): 13 s on 16 vCPUs (AMD EPYC).", "RPBE single point, with a search for lower electronic states, in the DFT code, 4 runs (96 to 109 atoms): 419 to 676 s each on 8 vCPUs (AMD EPYC).", "r²SCAN single point, with a search for lower electronic states, in the DFT code, 12 runs (108 to 109 atoms): 35 to 113 s each on one H200.", "r²SCAN single point, with a search for lower electronic states, in the DFT code, 11 runs (108 to 109 atoms): 36 to 137 s each on one H100.", "r²SCAN relaxation, in which at least one calculation stopped for want of memory: 272 s on 8 vCPUs (AMD EPYC).", "r²SCAN relaxation, 8 runs (108 to 109 atoms): 410 to 3,152 s each on 16 vCPUs (AMD EPYC, Intel Xeon, Intel Xeon 6975P-C).", "r²SCAN relaxation, 8 runs (107 to 109 atoms): 26 to 48 s each on one H100.", "PBEsol single point, with a search for lower electronic states, in the DFT code, 2 runs (109 atoms): 51 to 52 s each on one H100.", "PBEsol single point, with a search for lower electronic states, in the DFT code (108 atoms): 48 s on one H200.", "RPBE single point, with a search for lower electronic states, in the DFT code, 2 runs (109 atoms): 56 to 62 s each on one H100.", "RPBE single point, with a search for lower electronic states, in the DFT code (108 atoms): 53 s on one H200."]}